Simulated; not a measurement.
{"formula": "Sr2RhIrO6", "space_group": "C2/m", "property": "orbital make-up of the electronic states", "method": {"name": "r²SCAN, with Löwdin's projections of the states", "program": "our DFT code", "known_error": "In our tests on 61 crystals, our DFT code and VASP agreed within 0.05 eV on a centre and 1 point on a share nine times in ten, but another choice of orbitals often changes a share by 10 to 60% of itself, and typically moves a centre by 0.1 eV, or by 0.3 for an early metal's d and 0.7 for a metal's p."}, "notes": ["Our DFT code projects the states on free atoms' orbitals, made orthogonal by Löwdin's method, and our own script averages over energy, so counts and shares are approximate.", "A shell's centre is the mean energy of the middle 80% of its filled states, over all its element's atoms, and its marks are the means around their 10% and 90% points. Its count includes its share of the bonds, so a formally empty shell has one too.", "What a shell has below the lowest energy that is counted, as in the 2s bands of N, O and F, is left out, so its count can be short.", "Energies are from the Fermi level, and states are counted down to −12 eV. A shell may have gaps between its marks, so its centre is a mean and needn't be a level. Weight in a distant band can pull a mark far out, and the centre too.", "Densities of states are of both spins, and are converged to about 5%, except beside narrow peaks and in dips. Those at the Fermi level are averaged over about 0.1 eV, so beside a steep edge they take in its tail.", "The rest of the states lies in shells that aren't named, such as most elements' outer s, or in no orbital, as between the atoms. Most metals' empty p shells aren't projected on, so their neighbours' counts and shares take in part of that weight.", "The empty d shell of Sr is projected on for the shares, and not for the counts.", "The d shell of Sr is wide enough to take in part of the neighbours' states, so its weight at the Fermi level can be too high.", "These states are calculated without spin–orbit coupling, which would split Ir 5d.", "The remaining notes are on the crystal's structure and ground state.", "Without a U, r²SCAN can turn an insulating oxide or halide with moments into a metal.", "The magnetic orders were compared without spin–orbit coupling, which is strong on Rh and Ir, and can change which is lowest.", "r²SCAN can give a metal moments that are too large, or that the real one lacks, and can choose the wrong order."], "caution": "The crystal's structure or ground state is in some doubt; see the notes after the results.", "structure": {"cell": {"a": 10.175, "b": 3.204, "c": 7.494, "beta": 90.21}, "sites": [["Sr", "4i", 0.2488, 0, 0.2451], ["Rh", "2a", 0, 0, 0], ["Ir", "2c", 0, 0, 0.5], ["O", "4i", 0.0649, 0, 0.7458], ["O", "4i", 0.3788, 0, 0.9543], ["O", "4i", 0.3807, 0, 0.546]], "relaxed_in": "r²SCAN", "starting_structure": "a guess, made by putting other elements into another crystal's structure, and relaxing or resizing it with learned potentials"}, "values": {"filled_shells": {"Rh 4d": {"electrons_per_atom": 7.1, "centre_eV": -3.06, "lower_mark_eV": -6.0, "upper_mark_eV": -0.5}, "Ir 5d": {"electrons_per_atom": 6.6, "centre_eV": -3.87, "lower_mark_eV": -7.0, "upper_mark_eV": -0.6}, "O 2p": {"electrons_per_atom": 5.0, "centre_eV": -3.87, "lower_mark_eV": -6.5, "upper_mark_eV": -1.3}}, "states_at_the_fermi_level_per_eV_per_atom": 0.21, "mean_states_per_eV_per_atom_in_ranges_from_the_fermi_level": {"−1.5 to 0 eV": 0.57, "−0.3 to 0 eV": 0.33, "0 to 0.3 eV": 0.22, "0 to 1.5 eV": 0.13}, "shares_at_the_fermi_level_percent": {"O 2p": 42, "Rh 4d": 38, "Ir 5d": 16, "Sr 4d": 1, "the rest": 3}, "states_at_the_fermi_level_per_eV_per_atom_of_its_element": {"Sr 4d": 0.013, "Rh 4d": 0.81, "Ir 5d": 0.33, "O 2p": 0.15}}, "ground_state": {"method": "r²SCAN", "program": "our DFT code", "energy_above_hull_meV_per_atom": 0, "magnetic_order": "ferromagnetic", "kind_of_order_is_decided_in_this_method": false}, "notes_on_the_results": {"notes": ["Within 1.5 eV of the Fermi level the density of states, per eV and atom and averaged over about 0.1 eV, is highest (0.76) at −1.05 eV. It stays above half of that from −1.58 to −0.18 eV, which reaches beyond those 1.5 eV. Unaveraged, it is under 0.002, as in a gap or a very light band, from about +1.17 to +1.67 eV.", "The remaining notes are on the crystal's structure and ground state.", "The magnetic order is undecided, since the lowest states are too close to rank with confidence.", "Spin–orbit coupling takes the ground state's density of states at the Fermi level from 0.21 to 0.29 per eV per atom."]}, "run_times": {"this_property": ["Our DFT code, r²SCAN single point with density of states, 2 runs (10 atoms, 720 k-points, 3,969-point k-mesh for the density of states, spin-polarised): 1.7 to 2.0 min each on 16 vCPUs (AMD EPYC).", "Of these, the runs added for the analysis of the shells (methods run: r²SCAN) used 32 vCPU-minutes.", "Of these, the runs added for the analysis of the Fermi level (methods run: r²SCAN) used 27 vCPU-minutes.", "A calculation may also rest on runs that weren't added for it."]}}